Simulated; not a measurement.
{"series": "Adsorption of OH on rutile TiO₂(110)", "what_changes": "how the surface is ended", "about": "These values are gathered from the members' own records, and the series may have further members that aren't given here. A pair of members is compared in the methods that have both. The methods disagree on it if two put it in opposite orders, each by more than any stated margin, and it's otherwise too close to tell if one is within that margin. Signs are counted likewise. A percentage is null where the mean size is within the margin. Agreement between methods doesn't show that they're right.", "quantities": [{"quantity": "adsorption energy, in eV", "methods_and_checks": ["Plane-wave PAW DFT, with one adsorbate in a periodic slab's cell. A learned potential proposed the poses, r²SCAN+rVV10 relaxed the best, and the other functionals took its lowest structure, which they relaxed again on metals and left as it was elsewhere, so another form may be lower in them. Each value is for the lowest structure found in which the adsorbate stays whole, counted from the clean slab and the free adsorbate, and is negative for binding. A member that reacted in every start, or in effect in its lowest structure, is missing. Reactions weren't searched for and no barrier was calculated, so a member with no remark on a lower product may be only metastable too. Members can also differ in their cell, as each one's coverage shows, and unlike surfaces in their slab's thickness and in how fully they're ended."], "members": [{"member": "bare rutile TiO₂(110)", "note": "0.9 per nm²; O bonded to the surface's Ti at 1.78 Å, with 1 Ti–O bond of the slab opened; this state may have a partly filled band, so its energy may depend more than usual on the coverage; its class is unchecked against measurements; its own record has a doubt", "r²SCAN+rVV10": -1.35, "rev-vdW-DF2": -1.7, "RPBE-D3": -1.46, "HSE06-D3": -0.54}, {"member": "chlorinated rutile TiO₂(110), with 2.6 terminal Cl and 2.6 bridging Cl per nm²", "note": "0.9 per nm²; O bonded to the surface's Ti at 1.96 Å, hydrogen-bonded, with 2 Ti–Cl bonds of the slab opened, reaching below the outermost atoms; its class is unchecked against measurements", "r²SCAN+rVV10": -2.39, "rev-vdW-DF2": -2.53, "RPBE-D3": -2.08, "HSE06-D3": -2.19, "ωB97M-V": -2.18}, {"member": "fluorinated rutile TiO₂(110), with 5.2 terminal F and 5.2 bridging F per nm²", "note": "0.9 per nm²; O bonded to the surface's Ti at 2.00 Å, with 3 Ti–O and 1 Ti–F bonds of the slab opened; counted from a metastable form of the clean slab; this state may have a partly filled band, so its energy may depend more than usual on the coverage; its class is unchecked against measurements; its own record has a doubt", "r²SCAN+rVV10": -1.22, "rev-vdW-DF2": -1.74, "RPBE-D3": -1.66, "HSE06-D3": -0.33}], "agreement": {"margin": 0.05, "all methods": {"on_each_member's_sign": {"agree": 3, "disagree": 0}, "on_each_pair's_order": {"agree": 2, "disagree": 1}}, "rev-vdW-DF2 against r²SCAN+rVV10": {"on_each_member's_sign": {"agree": 3, "disagree": 0}, "on_each_pair's_order": {"agree": 2, "disagree": 0, "too_close_to_tell": 1}, "mean_difference": -0.337, "mean_absolute_difference_as_percent_of_the_mean_size": 20.4, "mean_absolute_difference_in_changes_between_members_as_percent_of_their_mean_size": 32.5}, "RPBE-D3 against r²SCAN+rVV10": {"on_each_member's_sign": {"agree": 3, "disagree": 0}, "on_each_pair's_order": {"agree": 2, "disagree": 1}, "mean_difference": -0.08, "mean_absolute_difference_as_percent_of_the_mean_size": 17.3, "mean_absolute_difference_in_changes_between_members_as_percent_of_their_mean_size": 64.1}, "HSE06-D3 against r²SCAN+rVV10": {"on_each_member's_sign": {"agree": 3, "disagree": 0}, "on_each_pair's_order": {"agree": 3, "disagree": 0}, "mean_difference": 0.633, "mean_absolute_difference_as_percent_of_the_mean_size": 38.3, "mean_absolute_difference_in_changes_between_members_as_percent_of_their_mean_size": 59.0}}}]}